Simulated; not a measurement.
{"formula": "Fr3BAsP", "space_group": "Cc", "property": "Bader charges", "method": {"name": "r²SCAN+rVV10, with Bader's analysis of the density", "program": "our DFT code", "known_error": "In our tests on over 100 crystals, our DFT code's and VASP's mean charges of an element differed by 0.01 e in the median, and by about 0.3 e at most, in perchlorates, where our DFT code's match a calculation with all the electrons."}, "notes": ["A Bader charge is not an oxidation state: in a salt it's usually smaller, and in an alloy it also counts how the atoms share the space.", "Our own script averages the atoms' charges, and gives any maximum of the density on a bond between two like atoms of a non-metal or metalloid to those atoms.", "The values leave out spin–orbit coupling.", "The remaining notes are on the crystal's structure and ground state.", "Nearly all the compounds of Fr from which the hull is built are copies of like elements' compounds, so a missing competing phase is likelier than usual.", "The gap in r²SCAN+rVV10 is typically 20 to 30% too narrow, by our tests."], "structure": {"cell": {"a": 10.05, "b": 9.866, "c": 10.034, "beta": 109.39}, "sites": [["Fr", "4a", 0, 0.0494, 0], ["Fr", "4a", 0.1004, 0.4488, 0.0367], ["Fr", "4a", 0.3, 0.1621, 0.7706], ["B", "4a", 0.3065, 0.2092, 0.2643], ["As", "4a", 0.1826, 0.2109, 0.3692], ["P", "4a", 0.4237, 0.2129, 0.1667]], "relaxed_in": "r²SCAN+rVV10", "starting_structure": "a guess, made by putting other elements into another crystal's structure, with its cell estimated from like compounds, by learned potentials and a fit to DFT's volumes"}, "values": {"mean_charges_e": {"Fr": 0.74, "B": -0.71, "As": -1.0, "P": -0.51}, "mean_basin_volumes_Å3": {"Fr": 44.6, "B": 17.1, "As": 43.6, "P": 39.0}}, "ground_state": {"method": "r²SCAN+rVV10", "program": "our DFT code", "energy_above_hull_meV_per_atom": 0, "magnetic_order": "none"}, "run_times": {"this_property": ["Our DFT code, r²SCAN+rVV10 single point with Bader charges (12 atoms, 96 k-points): 40 s on 16 vCPUs (Intel Xeon)."]}}